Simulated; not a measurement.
{"series": "Adsorption of NH3 on hydroxylated Al₂O₃, beyond DFT", "what_changes": "its form and face", "about": "These values are gathered from the members' own records, and the series may have further members that aren't given here. A pair of members is compared in the methods that have both. The methods disagree on it if two put it in opposite orders, each by more than any stated margin, and it's otherwise too close to tell if one is within that margin. Signs are counted likewise. A percentage is null where the mean size is within the margin. Agreement between methods doesn't show that they're right.", "quantities": [{"quantity": "adsorption energy, in eV", "methods_and_checks": ["Plane-wave PAW DFT, with one adsorbate in a periodic slab's cell. A learned potential proposed the poses, r²SCAN+rVV10 relaxed the best, and the other functionals took its lowest structure, which they relaxed again on metals and left as it was elsewhere, so another form may be lower in them. Each value is for the lowest structure found in which the adsorbate stays whole, counted from the clean slab and the free adsorbate, and is negative for binding. A member that reacted in every start, or in effect in its lowest structure, is missing. Reactions weren't searched for and no barrier was calculated, so a member with no remark on a lower product may be only metastable too. Members can also differ in their cell, as each one's coverage shows, and unlike surfaces in their slab's thickness and in how fully they're ended. The methods beyond DFT are single points on r²SCAN+rVV10's structures. The RPA takes the whole slab and PBEsol's orbitals, and rSE adds renormalised single excitations. A CCSD(T)-corrected value is RPA+rSE's on the slab, or failing that r²SCAN+rVV10's, plus CCSD(T)'s difference from it on a capped cluster."], "members": [{"member": "hydroxylated α-Al₂O₃(0001), with 15.3 bridging OH per nm²", "note": "0.7 per nm²; hydrogen-bonded; in r²SCAN+rVV10 its class is unchecked against measurements; in RPA+rSE its class is unchecked against measurements", "RPA+rSE": -0.5, "RPA": -0.34, "r²SCAN+rVV10": -0.54, "rev-vdW-DF2": -0.51, "RPBE-D3": -0.52, "HSE06-D3": -0.56, "ωB97M-V": -0.47}, {"member": "amorphous Al₂O₃ with 7.2 OH per nm²", "note": "0.9 per nm²; N bonded to the surface's Al at 2.04 Å; counted from a metastable form of the clean slab; in r²SCAN+rVV10 its class is unchecked against measurements; in RPA+rSE its class is unchecked against measurements", "RPA+rSE": -1.21, "RPA": -1.11, "r²SCAN+rVV10": -1.23, "rev-vdW-DF2": -1.14, "RPBE-D3": -1.1, "HSE06-D3": -1.18, "ωB97M-V": -1.22}], "agreement": {"margin": 0.05, "all methods": {"on_each_member's_sign": {"agree": 2, "disagree": 0}, "on_each_pair's_order": {"agree": 1, "disagree": 0}}, "RPA against RPA+rSE": {"on_each_member's_sign": {"agree": 2, "disagree": 0}, "on_each_pair's_order": {"agree": 1, "disagree": 0}, "mean_difference": 0.13, "mean_absolute_difference_as_percent_of_the_mean_size": 15.2, "mean_absolute_difference_in_changes_between_members_as_percent_of_their_mean_size": 8.5}, "r²SCAN+rVV10 against RPA+rSE": {"on_each_member's_sign": {"agree": 2, "disagree": 0}, "on_each_pair's_order": {"agree": 1, "disagree": 0}, "mean_difference": -0.03, "mean_absolute_difference_as_percent_of_the_mean_size": 3.5, "mean_absolute_difference_in_changes_between_members_as_percent_of_their_mean_size": 2.8}, "rev-vdW-DF2 against RPA+rSE": {"on_each_member's_sign": {"agree": 2, "disagree": 0}, "on_each_pair's_order": {"agree": 1, "disagree": 0}, "mean_difference": 0.03, "mean_absolute_difference_as_percent_of_the_mean_size": 4.7, "mean_absolute_difference_in_changes_between_members_as_percent_of_their_mean_size": 11.3}, "RPBE-D3 against RPA+rSE": {"on_each_member's_sign": {"agree": 2, "disagree": 0}, "on_each_pair's_order": {"agree": 1, "disagree": 0}, "mean_difference": 0.045, "mean_absolute_difference_as_percent_of_the_mean_size": 7.6, "mean_absolute_difference_in_changes_between_members_as_percent_of_their_mean_size": 18.3}, "HSE06-D3 against RPA+rSE": {"on_each_member's_sign": {"agree": 2, "disagree": 0}, "on_each_pair's_order": {"agree": 1, "disagree": 0}, "mean_difference": -0.015, "mean_absolute_difference_as_percent_of_the_mean_size": 5.3, "mean_absolute_difference_in_changes_between_members_as_percent_of_their_mean_size": 12.7}, "ωB97M-V against RPA+rSE": {"on_each_member's_sign": {"agree": 2, "disagree": 0}, "on_each_pair's_order": {"agree": 1, "disagree": 0}, "mean_difference": 0.01, "mean_absolute_difference_as_percent_of_the_mean_size": 2.3, "mean_absolute_difference_in_changes_between_members_as_percent_of_their_mean_size": 5.6}}}]}